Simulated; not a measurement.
{"material": "P-3m1 SiTe₂(0001) on R-3c Ga₂O₃(0001)", "family": "metals on semiconductors and insulators", "design": {"substrate": "Ga2O3 R-3c", "film": "SiTe2", "fit": 1}, "method": "One abrupt interface between two stoichiometric slabs in vacuum, at 0 K, with the film strained to the substrate. Indices are on the axes of each space group's standard setting. Each crystal was relaxed beforehand in r²SCAN+rVV10 in VASP. The learned potential PET-MAD ranked its faces and endings, and with D3 chose the arrangement, and but for magnetic metals and some other magnets set the film's thinning and inner displacements and each slab's far face, which DFT holds as they are. r²SCAN+rVV10 in our DFT code (PAW, 480 eV, dipole correction) relaxed up to 6 Å on each side of the interface, and the same atoms of each slab alone, for up to three pairs of endings. The values are those of the pair with the highest work of separation less the cost of its two cuts, which is the potential's less what the bare slabs gain in DFT. Band edges are those of the unstrained bulk crystals in HSE06, plus any spin–orbit shift from r²SCAN in VASP, lined up by the atoms' potentials in each slab's middle, and followed to the interface along any field there.", "check_against_measurements": {"summary": "The barriers were compared with published measurements on 249 pairs, whatever face was measured and with a pair's two barriers related by its measured gap, and were 0.45 eV off for electrons and 0.53 for holes (root mean square), with the largest misses on wide gaps. Their differences between two substrates under one metal beat predicting none, though for electrons only narrowly without the gaps of over 5 eV, but those between two metals on one substrate didn't: they were 0.44 eV off against 0.38, though 70% of those measured at 0.2 eV or more had the right sign. The works were compared with those of 62 pairs, mostly from liquid drops on ceramics or glass and then raised by 28% (the median by which the solid metals' calculated surface energies exceed their liquids' measured surface tensions), and were 0.76 J/m² too high on average, most of all on nitrides, SiC and diamond, and their differences were worse than predicting none (1.04 against 0.54 J/m²). The dipole is unchecked. Where two metals' barriers were calculated to differ by 0.65 eV or more, the measured difference was typically a third of that, so a ranking of metals is the calculation's, and may not hold in real contacts. The 25 electron barriers that were calculated at 0.6 eV or less, with 1.5 eV or more for holes, were 0.5 eV too low on average. About a fifth of the library was added after this comparison: most of its magnets, ordered alloys and semimetals, every crystal of over 24 atoms, and those with Pr, Nd or a noble gas. Eleven electron barriers with those metals, seven of them Cr's, were then 0.77 eV off, or 0.43 without Cr on BN, which was 2.2 eV too low. Three more were stopped unfinished.", "properties": {"electron barrier": {"bar": "missed, with an error in a change of substrate of 0.63 eV, against a bar of 0.40 and 1.31 for predicting no change", "least_change_taken_as_resolved": "0.65 eV"}, "hole barrier": {"bar": "missed, with an error in a change of substrate of 0.80 eV, against a bar of 0.40 and 1.71 for predicting no change", "least_change_taken_as_resolved": "0.8 eV"}}, "failed": {"a barrier's change between two metals on one substrate": "an error of 0.44 eV, against a bar of 0.40 and 0.38 for predicting no change", "work of separation": "an error in a change of 1.04 J/m², against a bar of 0.45 and 0.54 for predicting no change"}}, "known_limit": "Against measurements of liquid metals on crystals with a gap, this method's works of separation did worse than predicting no change. They are those of ideal, clean faces, and can be many times the measured ones, above all on diamond, SiC and nitrides. Our DFT code often warns that a k-mesh, which is shifted off Γ, lacks the crystal's symmetry. For 107 bulk crystals with that warning, the HSE06 gaps were within 0.1 eV of VASP's. Its effect on the slabs is untested.", "warnings": ["Nothing tests how far the two crystals would react in time, or whether this interface could be grown. Other faces, endings or oxygen contents can give very different values."], "substrate": {"formula": "Ga2O3", "space_group": "R-3c", "lattice_lengths_A": [4.985, 4.985, 13.421], "face": "(0001)", "cells_in_the_ending": 1, "outer_planes_before_relaxing": "Ga, O₃ at 0.8 Å, Ga at 1.6 Å, Ga at 2.2 Å", "on_the_relaxed_bare_face": "each element's outermost atom lies at a depth of 0.0 Å for Ga and 0.1 Å for O", "hse06_gap_eV": 4.63, "r2scan_rvv10_gap_without_spin_orbit_coupling_eV": 3.53, "spin_orbit_coupling_included": true, "bare_ionisation_energy_eV": 7.95, "bare_electron_affinity_eV": 3.32}, "film": {"formula": "SiTe2", "space_group": "P-3m1", "lattice_lengths_A": [3.786, 3.786, 6.783], "face": "(0001)", "cells_in_the_ending": 1, "outer_planes_before_relaxing": "Te, Si at 1.6 Å", "on_the_relaxed_bare_face": "each element's outermost atom lies at a depth of 0.0 Å for Te and 1.6 Å for Si", "note": "The lattice lengths are the unstrained crystal's, and the bare levels the strained film's.", "bare_work_function_eV": 5.0}, "fit": "7 cells of SiTe₂(0001) on 4 of Ga₂O₃(0001), with [41-50] along [1-210], in 86.1 Å² and 202 atoms; the film is strained by −0.4% and −0.4% in the plane and +0.8% along its normal", "values": {"electron_barrier_eV": 2.6, "hole_barrier_eV": 2.03, "work_of_separation_J_per_m2": 0.43, "shortest_distance_across_A": 2.99, "interface_dipole_eV": -0.92}, "standard_errors": {}, "definitions": {"electron_barrier_eV": "The substrate's conduction edge less the Fermi level.", "hole_barrier_eV": "The Fermi level less the substrate's valence edge.", "work_of_separation_J_per_m2": "The energy to part the interface into two relaxed slabs, with the film still strained.", "shortest_distance_across_A": "The shortest distance between an atom of the substrate and one of the film.", "interface_dipole_eV": "How far joining raises the film's levels against the substrate's, from where a common vacuum level puts them."}, "search": ["the learned potential PET-MAD, with D3's dispersion, relaxed 32 placings, and has a work of separation of 0.42 J/m² for this one", "Ga₂O₃ ends, before relaxing and in one cell of its face, in Ga, O₃ at 0.8 Å, Ga at 1.6 Å, Ga at 2.2 Å", "SiTe₂ ends, before relaxing and in one cell of its face, in Te, Si at 1.6 Å"], "other_endings": [], "bonding": "shortest distance across 2.99 Å (Te–Ga, the film's atom first); contacts within 1.17 times their covalent radii and 0.7 Å of both atoms' shortest: Te–Ga 3.5 per nm² at 2.99–3.01 Å", "structure": {"cell_A": [[9.971, 0.0, 0.0], [-4.985, 8.635, 0.0], [0.0, 0.0, 43.2]], "symbols": "Ga O O O Ga Ga O O O Ga Ga O O O Ga Ga O O O Ga Ga O O O Ga Ga O O O Ga Ga O O O Ga Ga O O O Ga Ga O O O Ga Ga O O O Ga Ga O O O Ga Ga O O O Ga Ga O O O Ga Ga O O O Ga Ga O O O Ga Ga O O O Ga Ga O O O Ga Ga O O O Ga Ga O O O Ga Ga O O O Ga Ga O O O Ga Ga O O O Ga Ga O O O Ga Ga O O O Ga Ga O O O Ga Ga O O O Ga Ga O O O Ga Ga O O O Ga Ga O O O Ga Ga O O O Ga Ga O O O Ga Ga O O O Ga Te Si Te Te Si Te Te Si Te Te Si Te Te Si Te Te Si Te Te Si Te Te Si Te Te Si Te Te Si Te Te Si Te Te Si Te Te Si Te Te Si Te", "substrate_atoms": 160, "positions_from_the_learned_potential_A": [[-0.0, 2.88, 7.22], [1.77, 2.94, 7.35], [-0.94, 4.38, 7.35], [4.15, 1.32, 7.35], [2.49, 1.44, 8.24], [2.49, 4.32, 8.6], [3.26, 2.78, 9.59], [0.95, 1.43, 9.59], [3.27, 0.11, 9.59], [-0.0, 2.88, 10.45], [2.49, 1.44, 11.01], [-0.76, 1.57, 11.84], [1.51, 2.88, 11.84], [-0.76, 4.19, 11.84], [2.49, 4.32, 12.67], [-0.0, 2.88, 13.26], [0.76, 1.31, 14.08], [0.98, 4.32, 14.08], [3.25, 3.01, 14.08], [2.49, 1.44, 14.9], [2.49, 4.32, 15.49], [1.74, 0.13, 16.32], [4.01, 1.44, 16.32], [1.74, 2.75, 16.32], [-0.0, 2.88, 17.14], [2.49, 1.44, 17.73], [0.76, 4.19, 18.54], [-1.51, 2.88, 18.53], [0.76, 1.56, 18.54], [2.49, 4.32, 19.39], [0.01, 2.89, 19.96], [1.74, 2.98, 20.8], [-0.95, 4.34, 20.79], [4.2, 1.32, 20.79], [2.5, 1.46, 21.8], [2.49, 4.32, 22.16], [3.23, 2.82, 23.05], [0.93, 1.4, 23.04], [3.34, 0.12, 23.06], [-0.03, 2.88, 23.36], [-2.49, 7.2, 7.22], [-0.73, 7.26, 7.35], [1.55, 0.06, 7.35], [1.66, 5.63, 7.35], [-0.0, 5.76, 8.24], [4.98, 0.0, 8.6], [0.77, 7.09, 9.59], [-1.54, 5.75, 9.59], [0.78, 4.42, 9.59], [-2.49, 7.2, 10.45], [-0.0, 5.76, 11.01], [-3.25, 5.89, 11.84], [-0.98, 7.2, 11.84], [-3.25, 8.51, 11.84], [-0.0, 8.64, 12.67], [-2.49, 7.2, 13.26], [-1.74, 5.63, 14.08], [-1.51, 8.64, 14.08], [0.76, 7.33, 14.08], [-0.0, 5.76, 14.9], [-0.0, 8.64, 15.49], [-0.76, 4.45, 16.32], [1.51, 5.76, 16.32], [-0.76, 7.07, 16.32], [-2.49, 7.2, 17.14], [-0.0, 5.76, 17.73], [-1.73, 8.5, 18.55], [-4.0, 7.21, 18.55], [-1.74, 5.88, 18.55], [4.99, 0.0, 19.37], [-2.49, 7.2, 19.95], [-0.77, 7.28, 20.82], [1.56, 0.01, 20.82], [1.72, 5.64, 20.8], [0.01, 5.74, 21.81], [0.01, 8.62, 22.13], [0.75, 7.14, 23.03], [-1.56, 5.68, 23.06], [0.83, 4.43, 23.05], [-2.49, 7.2, 23.16], [4.99, 2.88, 7.22], [6.75, 2.94, 7.35], [4.05, 4.38, 7.35], [9.14, 1.32, 7.35], [7.48, 1.44, 8.24], [7.48, 4.32, 8.6], [8.24, 2.78, 9.59], [5.94, 1.43, 9.59], [8.25, 0.11, 9.59], [4.98, 2.88, 10.45], [7.48, 1.44, 11.01], [4.23, 1.57, 11.84], [6.5, 2.88, 11.84], [4.23, 4.19, 11.84], [7.48, 4.32, 12.67], [4.99, 2.88, 13.26], [5.74, 1.31, 14.08], [5.97, 4.32, 14.08], [8.23, 3.01, 14.08], [7.48, 1.44, 14.9], [7.48, 4.32, 15.49], [6.72, 0.13, 16.32], [8.99, 1.44, 16.32], [6.72, 2.75, 16.32], [4.99, 2.88, 17.14], [7.48, 1.44, 17.73], [5.75, 4.19, 18.54], [3.47, 2.89, 18.54], [5.74, 1.57, 18.53], [7.48, 4.31, 19.37], [4.97, 2.88, 19.96], [6.72, 2.99, 20.76], [4.03, 4.33, 20.8], [9.2, 1.32, 20.76], [7.48, 1.44, 21.74], [7.46, 4.32, 22.13], [8.19, 2.81, 22.97], [5.94, 1.37, 22.97], [8.31, 0.14, 22.97], [5.0, 2.85, 23.35], [2.49, 7.2, 7.22], [4.26, 7.26, 7.35], [6.54, 0.06, 7.35], [6.65, 5.63, 7.35], [4.98, 5.76, 8.24], [9.97, 0.0, 8.6], [5.75, 7.09, 9.59], [3.44, 5.75, 9.59], [5.76, 4.42, 9.59], [2.49, 7.2, 10.45], [4.99, 5.76, 11.01], [1.74, 5.89, 11.84], [4.01, 7.2, 11.84], [1.74, 8.51, 11.84], [4.99, 8.64, 12.67], [2.49, 7.2, 13.26], [3.25, 5.63, 14.08], [3.47, 8.64, 14.08], [5.74, 7.33, 14.08], [4.99, 5.76, 14.9], [4.99, 8.64, 15.49], [4.23, 4.45, 16.32], [6.5, 5.76, 16.32], [4.23, 7.07, 16.32], [2.49, 7.2, 17.14], [4.99, 5.76, 17.73], [3.25, 8.5, 18.53], [0.98, 7.2, 18.54], [3.24, 5.88, 18.55], [9.96, 0.0, 19.37], [2.5, 7.19, 19.96], [4.24, 7.29, 20.78], [6.52, 0.0, 20.76], [6.7, 5.66, 20.82], [4.97, 5.75, 21.81], [0.01, 0.01, 22.13], [5.7, 7.15, 23.06], [3.42, 5.71, 23.05], [5.8, 4.42, 23.03], [2.51, 7.22, 23.35], [6.77, 3.49, 35.98], [-1.78, 5.14, 34.36], [-1.06, 3.08, 32.73], [6.83, 3.47, 29.34], [-1.77, 5.22, 27.8], [-0.95, 3.09, 26.14], [3.21, 2.26, 35.98], [4.63, 3.91, 34.36], [5.35, 1.84, 32.73], [3.23, 2.26, 29.42], [4.63, 3.93, 27.78], [5.29, 1.94, 26.14], [1.07, 8.43, 35.98], [7.48, 1.44, 34.36], [3.21, 8.01, 32.73], [1.08, 8.48, 29.34], [7.5, 1.44, 27.69], [3.18, 7.92, 26.14], [-0.35, 1.03, 35.98], [1.07, 2.67, 34.36], [1.79, 0.61, 32.73], [-0.38, 0.99, 29.34], [1.11, 2.68, 27.78], [1.8, 0.58, 26.17], [-2.49, 7.19, 35.98], [3.92, 0.21, 34.36], [-0.35, 6.78, 32.73], [-2.48, 7.2, 29.48], [3.87, 0.17, 27.8], [-0.38, 6.8, 26.17], [0.36, 4.73, 35.98], [1.78, 6.37, 34.36], [2.5, 4.31, 32.73], [0.37, 4.72, 29.42], [1.79, 6.35, 27.78], [2.5, 4.32, 26.17], [3.92, 5.96, 35.98], [5.35, 7.61, 34.36], [6.06, 5.55, 32.73], [3.92, 5.97, 29.42], [5.43, 7.57, 27.8], [6.1, 5.57, 26.17]], "relaxed_positions_A": [[-0.0, 2.88, 7.22], [1.77, 2.94, 7.35], [-0.94, 4.38, 7.35], [4.15, 1.32, 7.35], [2.49, 1.44, 8.24], [2.49, 4.32, 8.6], [3.26, 2.78, 9.59], [0.95, 1.43, 9.59], [3.27, 0.11, 9.59], [-0.0, 2.88, 10.45], [2.49, 1.44, 11.01], [-0.76, 1.57, 11.84], [1.51, 2.88, 11.84], [-0.76, 4.19, 11.84], [2.49, 4.32, 12.67], [0.0, 2.88, 13.26], [0.76, 1.31, 14.08], [0.98, 4.32, 14.08], [3.25, 3.01, 14.08], [2.49, 1.44, 14.9], [2.49, 4.32, 15.49], [1.74, 0.13, 16.32], [4.01, 1.44, 16.32], [1.74, 2.75, 16.32], [0.0, 2.88, 17.14], [2.49, 1.44, 17.73], [0.76, 4.19, 18.55], [-1.51, 2.88, 18.54], [0.76, 1.56, 18.55], [2.49, 4.32, 19.38], [0.01, 2.88, 19.95], [1.73, 2.98, 20.8], [-0.95, 4.33, 20.79], [4.2, 1.33, 20.79], [2.5, 1.45, 21.79], [2.49, 4.32, 22.15], [3.22, 2.82, 23.04], [0.93, 1.39, 23.03], [3.34, 0.13, 23.04], [-0.03, 2.88, 23.28], [-2.49, 7.2, 7.22], [-0.73, 7.26, 7.35], [1.55, 0.06, 7.35], [1.66, 5.63, 7.35], [-0.0, 5.76, 8.24], [4.98, 0.0, 8.6], [0.77, 7.09, 9.59], [-1.54, 5.75, 9.59], [0.78, 4.42, 9.59], [-2.49, 7.2, 10.45], [-0.0, 5.76, 11.01], [-3.25, 5.89, 11.84], [-0.98, 7.2, 11.84], [-3.25, 8.51, 11.84], [0.0, 8.64, 12.67], [-2.49, 7.2, 13.26], [-1.74, 5.63, 14.08], [-1.51, 8.64, 14.08], [0.76, 7.33, 14.08], [0.0, 5.76, 14.9], [0.0, 8.64, 15.49], [-0.76, 4.45, 16.32], [1.51, 5.76, 16.32], [-0.76, 7.07, 16.32], [-2.49, 7.2, 17.14], [0.0, 5.76, 17.73], [-1.73, 8.5, 18.55], [-4.01, 7.2, 18.55], [-1.74, 5.88, 18.55], [4.99, 0.0, 19.37], [-2.49, 7.2, 19.93], [-0.78, 7.29, 20.81], [1.56, 0.0, 20.81], [1.72, 5.64, 20.8], [0.01, 5.75, 21.79], [0.01, 8.63, 22.12], [0.74, 7.14, 23.03], [-1.56, 5.68, 23.04], [0.83, 4.43, 23.04], [-2.49, 7.2, 23.1], [4.99, 2.88, 7.22], [6.75, 2.94, 7.35], [4.05, 4.38, 7.35], [9.14, 1.32, 7.35], [7.48, 1.44, 8.24], [7.48, 4.32, 8.6], [8.24, 2.78, 9.59], [5.94, 1.43, 9.59], [8.25, 0.11, 9.59], [4.98, 2.88, 10.45], [7.48, 1.44, 11.01], [4.23, 1.57, 11.84], [6.5, 2.88, 11.84], [4.23, 4.19, 11.84], [7.48, 4.32, 12.67], [4.99, 2.88, 13.26], [5.74, 1.31, 14.08], [5.97, 4.32, 14.08], [8.23, 3.01, 14.08], [7.48, 1.44, 14.9], [7.48, 4.32, 15.49], [6.72, 0.13, 16.32], [8.99, 1.44, 16.32], [6.72, 2.75, 16.32], [4.99, 2.88, 17.14], [7.48, 1.44, 17.73], [5.75, 4.19, 18.55], [3.47, 2.89, 18.55], [5.74, 1.57, 18.54], [7.48, 4.31, 19.37], [4.98, 2.88, 19.95], [6.71, 2.99, 20.76], [4.03, 4.33, 20.8], [9.2, 1.33, 20.76], [7.48, 1.44, 21.74], [7.47, 4.32, 22.12], [8.19, 2.81, 22.98], [5.94, 1.37, 22.98], [8.31, 0.14, 22.98], [5.0, 2.85, 23.29], [2.49, 7.2, 7.22], [4.26, 7.26, 7.35], [6.54, 0.06, 7.35], [6.65, 5.63, 7.35], [4.98, 5.76, 8.24], [9.97, 0.0, 8.6], [5.75, 7.09, 9.59], [3.44, 5.75, 9.59], [5.76, 4.42, 9.59], [2.49, 7.2, 10.45], [4.99, 5.76, 11.01], [1.74, 5.89, 11.84], [4.01, 7.2, 11.84], [1.74, 8.51, 11.84], [4.99, 8.64, 12.67], [2.49, 7.2, 13.26], [3.25, 5.63, 14.08], [3.47, 8.64, 14.08], [5.74, 7.33, 14.08], [4.99, 5.76, 14.9], [4.99, 8.64, 15.49], [4.23, 4.45, 16.32], [6.5, 5.76, 16.32], [4.23, 7.07, 16.32], [2.49, 7.2, 17.14], [4.99, 5.76, 17.73], [3.25, 8.5, 18.54], [0.97, 7.2, 18.55], [3.24, 5.88, 18.55], [9.96, 0.0, 19.37], [2.49, 7.19, 19.94], [4.23, 7.3, 20.79], [6.52, 0.0, 20.76], [6.7, 5.66, 20.81], [4.97, 5.76, 21.79], [0.0, 0.01, 22.12], [5.7, 7.15, 23.04], [3.42, 5.7, 23.04], [5.81, 4.42, 23.03], [2.51, 7.22, 23.28], [6.74, 3.41, 36.14], [-1.81, 5.06, 34.52], [-1.09, 3.0, 32.89], [6.85, 3.48, 29.31], [-1.76, 5.21, 27.78], [-0.98, 3.09, 26.12], [3.18, 2.18, 36.14], [4.6, 3.83, 34.52], [5.32, 1.76, 32.89], [3.27, 2.28, 29.39], [4.63, 3.94, 27.75], [5.3, 1.94, 26.12], [1.04, 8.35, 36.14], [7.45, 1.36, 34.52], [3.18, 7.93, 32.89], [1.1, 8.49, 29.32], [7.5, 1.44, 27.67], [3.16, 7.95, 26.12], [-0.38, 0.95, 36.14], [1.04, 2.59, 34.52], [1.76, 0.53, 32.89], [-0.36, 1.03, 29.32], [1.12, 2.69, 27.76], [1.8, 0.61, 26.15], [-2.52, 7.11, 36.14], [3.89, 0.13, 34.52], [-0.38, 6.7, 32.89], [-2.45, 7.21, 29.46], [3.88, 0.18, 27.79], [-0.38, 6.8, 26.16], [0.33, 4.65, 36.14], [1.75, 6.29, 34.52], [2.47, 4.23, 32.89], [0.4, 4.72, 29.39], [1.79, 6.36, 27.76], [2.5, 4.33, 26.14], [3.89, 5.88, 36.14], [5.31, 7.53, 34.52], [6.03, 5.46, 32.89], [3.97, 6.0, 29.38], [5.42, 7.59, 27.8], [6.08, 5.59, 26.15]], "largest_force_eV_per_A": 0.067}, "run_times": ["structure search with the learned potential PET-MAD and D3 (202 atoms): 528 s on 16 vCPUs (AMD EPYC).", "r²SCAN+rVV10 potentials and edges of a bulk crystal in our DFT code (10 atoms): 5 s on 16 vCPUs (AMD EPYC).", "HSE06 band edges of a bulk crystal in our DFT code (10 atoms): 7 s on 16 vCPUs (AMD EPYC).", "r²SCAN+rVV10 relaxation of a slab in our DFT code, 3 runs (42 to 202 atoms): 41 to 1,670 s each on 16 vCPUs (Intel Xeon).", "r²SCAN+rVV10 single point of a slab in our DFT code (202 atoms): 289 s on 60 vCPUs (Intel Xeon).", "r²SCAN+rVV10 single point of a slab in our DFT code, 2 runs (42 to 160 atoms): 76 to 185 s each on 16 vCPUs (Intel Xeon)."]}